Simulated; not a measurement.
{"property": "cleavage with guests", "host": "Cu", "host_structure": "fcc", "plane": "(1 1 1)", "guest": "Sc on Cu sites", "coverage": "4.52 per nm², which is 1 in 4 of the plane's own cells", "series": ["The cleavage of fcc Cu on (1 1 1), with guests on Cu sites, 1 in 4 cells", "The cleavage of fcc Cu on (1 1 1), with Sc on Cu sites"], "definition": "The guests lie in an ordered sheet at the cut. The work of separation is the energy to part the crystal at a cut, per unit area, and so is the sum of the two new faces' energies. The rigid one moves the two sides apart with no atom relaxed, and the traction is its slope with the opening. The relaxed work's change for each guest is the guest's energy on the new face less that in the crystal, which is the segregation energy in Rice and Wang's theory of embrittlement. A negative one weakens the crystal. The number of guests is fixed, as in a fast fracture, and every cell is neutral. The relaxed work takes them from their lowest form in the crystal to their lowest on a face, and the rigid one parts the crystal as it has relaxed around them. The rigid values are those of one cut. The cut one layer further along, or one that leaves the guests on the other half, can be weaker. Other defects of the same atoms in the crystal, such as an interstitial guest beside a vacancy, weren't searched, and may be lower. The z axis is the plane's normal, so a slab's upper face is (1 1 1).", "method": "r²SCAN in VASP 6.6.1 (a patched build), on 28 sites that are 14.4 Å thick, in a cell of 5.05 × 5.05 Å at 60°, with about 12.5 Å of vacuum once they're apart. The learned potential PET-MAD ranked the plane's cuts, of which r²SCAN's lowest was taken, and searched the clean faces for a reconstruction in this cell. It then relaxed the guest from the faces' outermost Cu sites, and from each sort of Cu site in the crystal, in 22 relaxations. r²SCAN relaxed the lowest forms, and every value and structure here is DFT's. In the crystal the plane's lattice and the cell's lean were held, and its height relaxed on the coarser mesh, so the traction at no opening isn't quite zero. Moments were tried with the guest in the crystal and on a face. Proposed forms in which a layer peels off, or a whole dense plane of a clean face slides onto other sites, were left out, since in a metastable crystal they begin another phase. The slab's middle, with 4 of its atoms, was held as in the crystal. The rest was relaxed on 36 k-points, and the energy is on 108 k-points, with Methfessel–Paxton smearing of 0.3 eV and, where its faces differ, a dipole correction. A relaxation had that only if the slab has a gap and its two vacuum levels differ by over 1 eV. The closed cell has the same points in the plane, and its cut was opened by lengthening its third vector, with fewer points along that as it opens, which can move the curve's tail by up to 3% of the work. All values are from plane waves to 600 eV and the PAW datasets Cu_GW and Sc_sv_GW. Stresses were corrected for the basis's Pulay stress. The clean cells were run without spin. PBEsol, RPBE and r²SCAN+rVV10 repeated the key energies, and the traction at r²SCAN's peak, as single points on its structures, strained to their own lattices, but for r²SCAN+rVV10, which is on r²SCAN's. The other functionals had the starting moments of r²SCAN's magnetic states, and tried no others. Bader's charges are from critic2. Neighbours are listed out to 3.08 Å, or to 1.22 times the nearest one's distance if that is more, and gaps are those on the k-mesh. There is no spin–orbit coupling, zero-point motion or temperature.", "known_errors": "On the cases calculated so far, the main method missed its check against published measurements, most of them taken from abstracts or at second hand: against solutes' measured enthalpies of segregation to elements' surfaces, the sign was right in 63 of 69. The size was off by 85% (0.33 eV) at the median of 30, and typically 1.7 times the measured one, and the order was right in 87% of the pairs whose measurements differ by over 30%. In a few tests, a finer k-mesh, a thicker slab or single points in a second code, our DFT code, moved a guest's change in the relaxed work by about 0.01 eV, or under 1% of its cell's work. A harder search of 9 random cases moved none by over 0.01 eV. Those forms are included, but a face, or a guest on a site, may have a lower one too. The changes in the rigid work and the traction depend far more on the guest's form, and on how it lies to the cut: with N in AlN, two equally low forms give the first as 0.0 and −1.0 eV. ", "change_in_the_relaxed_work_eV_per_guest": {"r2SCAN": -0.91, "PBEsol": -0.83, "RPBE": -0.48, "r2SCAN+rVV10": -0.96}, "agreement_on_that_change": "The methods agree on the sign. They span 0.48 eV, or 60% of their mean size.", "change_in_the_relaxed_work_percent": {"r2SCAN": -21.0, "PBEsol": -18.5, "RPBE": -14.9, "r2SCAN+rVV10": -18.6}, "change_in_the_rigid_work_eV_per_guest": {"r2SCAN": -0.36, "PBEsol": -0.36, "RPBE": -0.16, "r2SCAN+rVV10": -0.4}, "change_in_the_peak_traction_percent": {"r2SCAN": -10.5, "PBEsol": -10.4, "RPBE": -8.8, "r2SCAN+rVV10": -10.1}, "agreement_on_the_traction's_change": "The methods agree on the sign. They span 1.7 percentage points, or 17% of their mean size.", "relaxed_work_of_separation_J_per_m2": {"with_guests": {"r2SCAN": 2.48, "PBEsol": 2.68, "RPBE": 1.894, "r2SCAN+rVV10": 3.03}, "clean": {"r2SCAN": 3.14, "PBEsol": 3.29, "RPBE": 2.22, "r2SCAN+rVV10": 3.72}}, "peak_traction_GPa": {"with_guests": {"r2SCAN": 19.9, "PBEsol": 21.2, "RPBE": 15.8, "r2SCAN+rVV10": 21.6}, "clean": {"r2SCAN": 22.2, "PBEsol": 23.7, "RPBE": 17.3, "r2SCAN+rVV10": 24.0}}, "cut": {"bonds_broken_in_the_cell": "12 Cu–Cu of 2.53 Å", "outermost_atoms": "4 Cu on both faces", "gap_between_its_atomic_planes_ang": 2.06}, "perfect_crystal_r2SCAN": {"space_group": "Fm-3m (225)", "conventional_cell_to_which_the_indices_refer": {"a_ang": 3.573}, "atoms": [{"element": "Cu", "neighbours_ang": "12 Cu at 2.527", "bader_charge_e": 0.0}]}, "guest_in_the_crystal_r2SCAN": {"distance_from_the_cut's_middle_ang": 1.1, "neighbours_ang": "6 Cu at 2.527, 6 Cu at 2.654", "bader_charge_e": 1.46, "expansion_along_the_normal_ang": 0.23, "starts_on_the_coarser_mesh": [{"start": "one of the search's", "ended": "as the one given"}], "structure": {"cell_ang": [[5.053, 0.0, 0.0], [2.527, 4.376, 0.0], [-2.527, -1.459, 14.673]], "atoms_ang": ["Cu 1.263 0.729 1.041", "Cu 2.520 1.455 3.181", "Cu 3.790 2.188 5.245", "Cu 5.049 2.915 7.317", "Cu 6.317 3.647 9.341", "Cu 7.559 4.364 11.425", "Cu 2.505 2.930 1.152", "Cu 3.790 3.655 3.181", "Cu 5.049 4.379 5.260", "Cu 6.317 5.111 7.317", "Cu 7.573 5.839 9.396", "Cu 8.844 6.590 11.425", "Cu 10.107 7.294 13.625", "Cu 3.790 0.704 1.152", "Cu 5.060 1.455 3.181", "Cu 6.317 2.183 5.260", "Cu 7.585 2.915 7.317", "Cu 8.844 3.639 9.396", "Cu 10.128 4.364 11.425", "Cu 11.370 5.106 13.625", "Cu 5.075 2.930 1.152", "Cu 6.317 3.647 3.236", "Cu 7.585 4.379 5.260", "Cu 8.844 5.106 7.332", "Cu 10.114 5.839 9.396", "Cu 11.370 6.565 11.536", "Cu 12.634 7.294 13.625", "Sc 8.844 5.106 13.625"]}}, "guest_on_a_face_r2SCAN": {"face": "upper", "height_over_the_host's_outermost_atom_ang": 0.74, "neighbours_ang": "6 Cu at 2.633, 3 Cu at 3.084", "bader_charge_e": 1.48, "work_function_eV": {"upper_face": 3.14, "lower_face": 4.84}, "starts_on_the_coarser_mesh": [{"start": "one of the search's", "ended": "as the one given"}], "structure": {"cell_ang": [[5.053, 0.0, 0.0], [2.527, 4.376, 0.0], [0.0, 0.0, 24.9]], "atoms_ang": ["Cu 1.263 0.729 6.294", "Cu 2.527 1.458 8.336", "Cu 3.790 2.187 10.387", "Cu 5.054 2.917 12.439", "Cu 6.317 3.646 14.516", "Cu 7.601 4.388 16.569", "Cu 2.527 2.917 6.293", "Cu 3.790 3.646 8.336", "Cu 5.054 4.375 10.386", "Cu 6.317 5.105 12.439", "Cu 7.582 5.834 14.494", "Cu 8.844 6.539 16.569", "Cu 10.116 7.288 18.559", "Cu 3.790 0.729 6.293", "Cu 5.053 1.458 8.336", "Cu 6.317 2.188 10.386", "Cu 7.580 2.917 12.439", "Cu 8.844 3.648 14.494", "Cu 10.086 4.388 16.569", "Cu 11.370 5.116 18.559", "Cu 5.054 2.917 6.293", "Cu 6.317 3.646 8.336", "Cu 7.580 4.375 10.386", "Cu 8.844 5.105 12.439", "Cu 10.106 5.834 14.494", "Cu 11.370 6.564 16.519", "Cu 12.624 7.288 18.559", "Sc 8.844 5.105 19.299"]}}, "clean_slab_r2SCAN": {"work_function_eV": 4.85, "largest_move_from_the_crystal's_sites_ang": 0.03}, "rigid_opening_with_guests_r2SCAN": {"columns": ["opening_ang", "energy_J_per_m2", "traction_GPa"], "rows": ["0 | 0.0 | 0.39", "0.25 | 0.244 | 16.4", "0.45 | 0.614 | 19.8", "0.5 | 0.714 | 19.9", "0.65 | 1.009 | 19.3", "0.9 | 1.459 | 16.6", "1.4 | 2.117 | 10.1", "2.2 | 2.632 | 3.74", "apart | 2.884 | –"]}, "rigid_opening_clean_r2SCAN": {"columns": ["opening_ang", "energy_J_per_m2", "traction_GPa"], "rows": ["0 | 0.0 | -0.19", "0.25 | 0.274 | 18.7", "0.45 | 0.694 | 22.2", "0.65 | 1.133 | 21.2", "0.9 | 1.622 | 17.8", "1.4 | 2.318 | 10.5", "2.2 | 2.866 | 4.09", "apart | 3.148 | –"]}, "run_times": ["r²SCAN relaxation of the crystal, in VASP (1 atoms): 227 s on 16 vCPUs (AMD EPYC).", "a search of cuts and their faces on the learned potential PET-MAD (7 atoms): 66 s on 16 vCPUs (Intel Xeon).", "r²SCAN relaxation of a slab, in VASP (7 atoms): 104 s on 16 vCPUs (AMD EPYC).", "r²SCAN relaxation of a slab, from a shake, in VASP (7 atoms): 236 s on 16 vCPUs (AMD EPYC).", "a search of faces in a wider cell on the learned potential PET-MAD (28 atoms): 185 s on 16 vCPUs (AMD EPYC).", "r²SCAN relaxation of a slab, in VASP, 2 runs (28 atoms): 208 to 561 s each on 32 vCPUs (AMD EPYC).", "r²SCAN relaxation of a slab, from a shake, in VASP (28 atoms): 1,334 s on 32 vCPUs (AMD EPYC).", "a search of a guest's sites on the learned potential PET-MAD (28 atoms): 112 s on 16 vCPUs (AMD EPYC).", "r²SCAN single point of the closed cell, in VASP, 3 runs (28 atoms): 262 to 1,011 s each on 32 vCPUs (AMD EPYC, Intel Xeon).", "r²SCAN single point of a slab, in VASP, 4 runs (28 atoms): 342 to 1,041 s each on 32 vCPUs (AMD EPYC).", "r²SCAN single point of a partly opened cut, in VASP, 13 runs (28 atoms): 322 to 665 s each on 32 vCPUs (AMD EPYC, Intel Xeon).", "PBEsol relaxation of the crystal, in VASP (1 atoms): 38 s on 16 vCPUs (AMD EPYC).", "PBEsol single point of the closed cell, in VASP, 2 runs (28 atoms): 480 to 588 s each on 32 vCPUs (AMD EPYC).", "PBEsol single point of a slab, in VASP, 4 runs (28 atoms): 281 to 493 s each on 32 vCPUs (AMD EPYC).", "PBEsol single point of a partly opened cut, in VASP, 2 runs (28 atoms): 206 to 249 s each on 32 vCPUs (AMD EPYC).", "RPBE relaxation of the crystal, in VASP (1 atoms): 43 s on 16 vCPUs (AMD EPYC).", "RPBE single point of the closed cell, in VASP, 2 runs (28 atoms): 441 to 865 s each on 32 vCPUs (AMD EPYC).", "RPBE single point of a slab, in VASP, 4 runs (28 atoms): 289 to 442 s each on 32 vCPUs (AMD EPYC).", "RPBE single point of a partly opened cut, in VASP, 2 runs (28 atoms): 268 to 343 s each on 32 vCPUs (AMD EPYC, Intel Xeon).", "r²SCAN+rVV10 single point of the closed cell, in VASP, 2 runs (28 atoms): 772 to 982 s each on 32 vCPUs (AMD EPYC, Intel Xeon).", "r²SCAN+rVV10 single point of a slab, in VASP, 4 runs (28 atoms): 476 to 702 s each on 32 vCPUs (AMD EPYC, Intel Xeon).", "r²SCAN+rVV10 single point of a partly opened cut, in VASP, 2 runs (28 atoms): 475 to 553 s each on 32 vCPUs (AMD EPYC).", "r²SCAN trial of moments, in VASP, 2 runs (28 atoms): 413 to 984 s each on 32 vCPUs (AMD EPYC).", "r²SCAN relaxation of the crystal with its guest, in VASP (28 atoms): 523 s on 32 vCPUs (AMD EPYC)."]}